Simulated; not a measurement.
{"formula": "Mn4Al13Si4", "space_group": "F-43m", "property": "phonon-limited electrical resistivity", "method": {"name": "An attempt at harmonic phonons and their coupling to the electrons by linear response in r²SCAN, without spin–orbit coupling, and then at the Boltzmann equation, whose result our own script scales to the converged plasma energy", "program": "dft", "known_error": "In our tests it gave 0.35 to 1.6 times the measured resistivities of 37 compounds, and typically 0.85 times."}, "notes": ["The remaining notes are on the crystal's structure and ground state.", "r²SCAN can give a metal moments that are too large, or that the real one lacks, and can choose the wrong order."], "caution": "Some of these results are doubtful; see the notes after them.", "structure": {"cell": {"a": 10.761}, "sites": [["Mn", "16e", 0.343, 0.343, 0.343], ["Al", "4a", 0, 0, 0], ["Al", "24f", 0.3058, 0, 0], ["Al", "24g", 0.5605, 0.25, 0.25], ["Si", "16e", 0.1289, 0.1289, 0.1289]], "relaxed_in": "r²SCAN", "starting_structure": "a guess, made by putting other elements into another crystal's structure, and relaxing or resizing it with learned potentials"}, "values": {"resistivity_300K_microohm_cm": null}, "ground_state": {"method": "r²SCAN", "program": "dft", "energy_above_hull_meV_per_atom": 48, "magnetic_order": "ferrimagnetic", "kind_of_order_is_decided_in_this_method": false}, "notes_on_the_results": {"notes": ["No value is given. The ground state has moments, which a run in PBEsol didn't keep, and this calculation is of the crystal without them.", "The run for the linear response has 2.9 times as many states at the Fermi level as the ground state's, so its coupling could be that of another state. Relaxed again, its volume is 1.2% smaller. The run's numbers follow all the same. They may be far off.", "The DFT code relaxed the crystal again in r²SCAN, where its volume is 1.2% smaller. Linear response gave its harmonic phonons and their coupling to the electrons, on a mesh that stands for a supercell 15 Å wide. The electrons' smearing of 0.4 eV, with which the phonons were calculated, can hide a weak charge-density wave. For the sums over the Fermi surface, the phonons and their coupling were interpolated onto a much denser mesh.", "By the Boltzmann equation, phonons give a perfect crystal 238 μΩ cm at 300 K.", "Carriers, in r²SCAN: a plasma energy of 1.65 eV, 0.69 states per eV per atom at the Fermi level, and a root mean square speed of 0.15 × 10⁶ m/s. The density of states is averaged over much less than 0.1 eV, and a mean over that range differs from it.", "Scattering: λ = 0.52, and λ_tr = 0.55 with each collision counted by how much it turns the current. Half of λ_tr comes from phonons under 25.8 meV. The lifetime, by Drude's formula, is 7.56 fs.", "In μΩ cm, the resistivity is 1207 λ_tr over the square of the plasma energy in eV, times 0.90 for how fully 300 K excites the phonons, and times 1.08 for the rest: the current favours the states that scatter least, and the bands change within kT of the Fermi level. With only the temperature and the phonons' excitation changed, as in Ziman's formula, it rises by 0.399% per K at 300 K, and falls to 23.3 μΩ cm at 77 K, where that formula errs high. Half of the resistivity at 77 K comes from phonons under 20.4 meV.", "The mean free path, weighted by the current, is 2.54 nm. That is so short that a real crystal's resistivity would begin to saturate, below this value. A square wire 8 nm wide along an edge of the cubic cell would have 297 μΩ cm, if its walls scatter every electron diffusely. Wires in other directions may differ: in our two tests on cubic metals, they gave up to 7% more in NiAl, and about twice as much in ReO₃.", "By Drude's formula, the resistivity is scaled from the plasma energy on the Fermi surface's mesh to the converged one. The mean free path isn't scaled, and its change with the mesh isn't given. With an eighth of the points on the mesh for the Fermi surface, the resistivity comes out within 1%, and the wire's differs by under 1%. The density of states on the mesh for the Fermi surface is 5% below the converged one, so λ is probably about as much too low. The figure that is given for the states at the Fermi level is the converged one, and not the mesh's. The phonons' own mesh wasn't refined.", "The Fermi level lies on a narrow peak, where the density of states is 59% above its mean over about 0.2 eV either way. The smeared phonons don't feel that peak, and scattering would wash it out, so λ may be too high. Spin fluctuations are left out, and if they are strong here they would add to the resistivity.", "The remaining notes are on the crystal's structure and ground state.", "The magnetic order is undecided, since the lowest states are too close to rank with confidence.", "In its magnetic order, a distortion strains the crystal by up to 0.3% and shifts atoms by up to 0.03 Å, which is averaged out in the structure that is given."]}, "run_times": {"this_property": ["r²SCAN single point, 2 runs (21 atoms): 10 s (3×3×3 k-mesh) and 26 s (7×7×7 k-mesh) on 4 vCPUs (Intel Xeon).", "r²SCAN relaxation (21 atoms, 5×5×5 k-mesh, 5 steps): 7 s on 16 vCPUs (Intel Xeon).", "r²SCAN DFPT electron–phonon coupling with its ground state, Boltzmann resistivity and Eliashberg equations (21 atoms, 4×4×4 k-mesh, 2×2×2 q-mesh, 12×12×12 fine k- and q-mesh): 54 min on 16 vCPUs (Intel Xeon).", "Together these used 15 vCPU-hours."]}}